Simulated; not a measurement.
{"formula": "Ba5Ta2O10", "space_group": "Cmc2_1", "property": "Raman spectrum", "method": {"name": "harmonic modes at Γ, from force constants, Born charges and Raman tensors by perturbation theory in r²SCAN, with Placzek's formula for a powder's areas at 532 nm and 300 K, off resonance", "program": "The DFT code, with our own scripts for the modes, their symmetries and their areas", "known_error": "In our tests on 40 insulators, half of 110 measured Raman lines were met within 1.4%, and nine in ten within 7%; none of those crystals had an imaginary mode at Γ."}, "notes": ["Strongest means of largest area. Widths aren't calculated, and a narrow line may stand taller.", "A mode whose frequency is imaginary or zero has no Raman strength.", "Only a few kinds of bond are examined in naming a mode's motion, so it may also stretch others.", "Polar modes are given at their transverse frequencies, with only the Raman area that is scattered within about 15 cm⁻¹ of those. Their longitudinal and oblique waves scatter at other frequencies, and are left out of the lines, the total and the shares.", "A negative frequency is an imaginary one.", "Stability away from Γ wasn't calculated.", "The values leave out spin–orbit coupling.", "The remaining notes are on the crystal's structure and ground state.", "In a wide-gap oxide of Ti, V, Nb, Ta, Mo or W, the gap in r²SCAN is typically 0 to 15% below the measured edge of absorption, by our tests."], "caution": "Some of these results are doubtful; see the notes after them.", "values": {"lines_allowed_by_symmetry": 99, "strongest_line_cm-1": null, "strongest_line_percent_of_area": null, "strongest_line_efficiency_1e-9_per_cm_per_sr": null, "total_efficiency_1e-9_per_cm_per_sr": null, "lines": [{"frequency_cm-1": -74, "symmetry": "A2", "area_percent_of_strongest": null, "kinetic_energy_and_motion": "O 60%, Ba 38%"}, {"frequency_cm-1": -69, "symmetry": "B1", "area_percent_of_strongest": null, "kinetic_energy_and_motion": "O 58%, Ba 41%"}, {"frequency_cm-1": -27, "symmetry": "A2", "area_percent_of_strongest": null, "kinetic_energy_and_motion": "O 87%; turns Ta₂O₉ groups"}, {"frequency_cm-1": -17, "symmetry": "B1", "area_percent_of_strongest": null, "kinetic_energy_and_motion": "O 94%; turns Ta₂O₉ groups"}, {"frequency_cm-1": 36, "symmetry": "A1", "area_percent_of_strongest": null, "kinetic_energy_and_motion": "Ba 57%, Ta 29%"}, {"frequency_cm-1": 38, "symmetry": "A2", "area_percent_of_strongest": null, "kinetic_energy_and_motion": "Ba 50%, Ta 26%, O 25%"}, {"frequency_cm-1": 43, "symmetry": "A1", "area_percent_of_strongest": null, "kinetic_energy_and_motion": "Ba 64%, Ta 25%"}, {"frequency_cm-1": 49, "symmetry": "A2", "area_percent_of_strongest": null, "kinetic_energy_and_motion": "Ba 51%, Ta 31%, O 18%"}, {"frequency_cm-1": 54, "symmetry": "B2", "area_percent_of_strongest": null, "kinetic_energy_and_motion": "Ba 88%"}, {"frequency_cm-1": 63, "symmetry": "B1", "area_percent_of_strongest": null, "kinetic_energy_and_motion": "O 50%, Ta 27%, Ba 22%; turns Ta₂O₉ groups"}, {"frequency_cm-1": 65, "symmetry": "A1", "area_percent_of_strongest": null, "kinetic_energy_and_motion": "Ba 69%, Ta 20%"}, {"frequency_cm-1": 66, "symmetry": "B2", "area_percent_of_strongest": null, "kinetic_energy_and_motion": "Ba 90%"}, {"frequency_cm-1": 69, "symmetry": "B2", "area_percent_of_strongest": null, "kinetic_energy_and_motion": "Ba 54%, Ta 37%"}, {"frequency_cm-1": 73, "symmetry": "B1", "area_percent_of_strongest": null, "kinetic_energy_and_motion": "Ba 77%"}, {"frequency_cm-1": 79, "symmetry": "A1", "area_percent_of_strongest": null, "kinetic_energy_and_motion": "Ba 63%, O 29%"}, {"frequency_cm-1": 80, "symmetry": "A2", "area_percent_of_strongest": null, "kinetic_energy_and_motion": "Ba 63%, O 34%"}, {"frequency_cm-1": 83, "symmetry": "B1", "area_percent_of_strongest": null, "kinetic_energy_and_motion": "Ba 68%, O 24%"}, {"frequency_cm-1": 85, "symmetry": "A1", "area_percent_of_strongest": null, "kinetic_energy_and_motion": "Ba 86%"}, {"frequency_cm-1": 86, "symmetry": "A2", "area_percent_of_strongest": null, "kinetic_energy_and_motion": "Ba 70%, O 16%"}, {"frequency_cm-1": 91, "symmetry": "B2", "area_percent_of_strongest": null, "kinetic_energy_and_motion": "Ba 74%"}, {"frequency_cm-1": 91, "symmetry": "B2", "area_percent_of_strongest": null, "kinetic_energy_and_motion": "Ba 95%"}, {"frequency_cm-1": 95, "symmetry": "A1", "area_percent_of_strongest": null, "kinetic_energy_and_motion": "Ba 86%"}, {"frequency_cm-1": 98, "symmetry": "A1", "area_percent_of_strongest": null, "kinetic_energy_and_motion": "Ba 88%"}, {"frequency_cm-1": 102, "symmetry": "B2", "area_percent_of_strongest": null, "kinetic_energy_and_motion": "Ba 47%, Ta 36%, O 17%"}, {"frequency_cm-1": 104, "symmetry": "B1", "area_percent_of_strongest": null, "kinetic_energy_and_motion": "Ba 73%, O 23%"}, {"frequency_cm-1": 106, "symmetry": "A2", "area_percent_of_strongest": null, "kinetic_energy_and_motion": "Ba 47%, O 40%"}, {"frequency_cm-1": 106, "symmetry": "B2", "area_percent_of_strongest": null, "kinetic_energy_and_motion": "Ba 86%"}, {"frequency_cm-1": 108, "symmetry": "B2", "area_percent_of_strongest": null, "kinetic_energy_and_motion": "Ba 56%, O 25%, Ta 19%"}, {"frequency_cm-1": 109, "symmetry": "B1", "area_percent_of_strongest": null, "kinetic_energy_and_motion": "Ba 55%, O 26%, Ta 19%"}, {"frequency_cm-1": 109, "symmetry": "A2", "area_percent_of_strongest": null, "kinetic_energy_and_motion": "Ba 78%, O 18%"}, {"frequency_cm-1": 109, "symmetry": "A1", "area_percent_of_strongest": null, "kinetic_energy_and_motion": "Ba 79%"}, {"frequency_cm-1": 114, "symmetry": "A1", "area_percent_of_strongest": null, "kinetic_energy_and_motion": "Ba 64%, Ta 26%"}, {"frequency_cm-1": 117, "symmetry": "B2", "area_percent_of_strongest": null, "kinetic_energy_and_motion": "Ba 64%, Ta 21%, O 15%"}, {"frequency_cm-1": 118, "symmetry": "A1", "area_percent_of_strongest": null, "kinetic_energy_and_motion": "Ba 84%"}, {"frequency_cm-1": 119, "symmetry": "B2", "area_percent_of_strongest": null, "kinetic_energy_and_motion": "Ba 89%"}, {"frequency_cm-1": 122, "symmetry": "B1", "area_percent_of_strongest": null, "kinetic_energy_and_motion": "O 68%, Ba 29%; bends Ta₂O₉ groups"}, {"frequency_cm-1": 122, "symmetry": "A2", "area_percent_of_strongest": null, "kinetic_energy_and_motion": "O 81%, Ba 17%; bends Ta₂O₉ groups"}, {"frequency_cm-1": 123, "symmetry": "B2", "area_percent_of_strongest": null, "kinetic_energy_and_motion": "Ba 64%, Ta 32%"}, {"frequency_cm-1": 124, "symmetry": "A1", "area_percent_of_strongest": null, "kinetic_energy_and_motion": "Ba 96%"}, {"frequency_cm-1": 129, "symmetry": "B2", "area_percent_of_strongest": null, "kinetic_energy_and_motion": "Ba 84%"}, {"frequency_cm-1": 134, "symmetry": "B1", "area_percent_of_strongest": null, "kinetic_energy_and_motion": "O 53%, Ba 37%"}, {"frequency_cm-1": 135, "symmetry": "A2", "area_percent_of_strongest": null, "kinetic_energy_and_motion": "Ba 47%, O 29%, Ta 23%"}, {"frequency_cm-1": 155, "symmetry": "A2", "area_percent_of_strongest": null, "kinetic_energy_and_motion": "O 58%, Ta 26%, Ba 15%; bends Ta₂O₉ groups"}, {"frequency_cm-1": 157, "symmetry": "A1", "area_percent_of_strongest": null, "kinetic_energy_and_motion": "Ba 69%, O 16%"}, {"frequency_cm-1": 160, "symmetry": "B1", "area_percent_of_strongest": null, "kinetic_energy_and_motion": "O 50%, Ta 28%, Ba 22%; bends Ta₂O₉ groups"}, {"frequency_cm-1": 172, "symmetry": "A2", "area_percent_of_strongest": null, "kinetic_energy_and_motion": "O 89%; bends Ta₂O₉ groups"}, {"frequency_cm-1": 175, "symmetry": "A1", "area_percent_of_strongest": null, "kinetic_energy_and_motion": "O 46%, Ta 38%, Ba 16%; bends Ta₂O₉ groups"}, {"frequency_cm-1": 175, "symmetry": "B1", "area_percent_of_strongest": null, "kinetic_energy_and_motion": "O 90%; bends Ta₂O₉ groups"}, {"frequency_cm-1": 177, "symmetry": "B2", "area_percent_of_strongest": null, "kinetic_energy_and_motion": "O 55%, Ta 29%, Ba 15%; bends Ta₂O₉ groups"}, {"frequency_cm-1": 187, "symmetry": "B1", "area_percent_of_strongest": null, "kinetic_energy_and_motion": "O 87%; bends Ta₂O₉ groups"}, {"frequency_cm-1": 188, "symmetry": "A2", "area_percent_of_strongest": null, "kinetic_energy_and_motion": "O 92%; bends Ta₂O₉ groups"}, {"frequency_cm-1": 189, "symmetry": "B2", "area_percent_of_strongest": null, "kinetic_energy_and_motion": "O 84%; bends Ta₂O₉ groups"}, {"frequency_cm-1": 191, "symmetry": "A1", "area_percent_of_strongest": null, "kinetic_energy_and_motion": "O 93%; bends Ta₂O₉ groups"}, {"frequency_cm-1": 227, "symmetry": "A1", "area_percent_of_strongest": null, "kinetic_energy_and_motion": "Ta 52%, O 47%; bends Ta₂O₉ groups"}, {"frequency_cm-1": 231, "symmetry": "B2", "area_percent_of_strongest": null, "kinetic_energy_and_motion": "O 94%"}, {"frequency_cm-1": 243, "symmetry": "A1", "area_percent_of_strongest": null, "kinetic_energy_and_motion": "O 68%, Ta 30%"}, {"frequency_cm-1": 244, "symmetry": "B2", "area_percent_of_strongest": null, "kinetic_energy_and_motion": "Ta 67%, O 20%; bends Ta₂O₉ groups"}, {"frequency_cm-1": 275, "symmetry": "A1", "area_percent_of_strongest": null, "kinetic_energy_and_motion": "O 77%, Ta 20%; bends Ta₂O₉ groups"}, {"frequency_cm-1": 289, "symmetry": "B1", "area_percent_of_strongest": null, "kinetic_energy_and_motion": "O 89%; bends Ta₂O₉ groups"}, {"frequency_cm-1": 289, "symmetry": "A2", "area_percent_of_strongest": null, "kinetic_energy_and_motion": "O 82%, Ta 17%; bends Ta₂O₉ groups"}, {"frequency_cm-1": 297, "symmetry": "B1", "area_percent_of_strongest": null, "kinetic_energy_and_motion": "O 91%; bends Ta₂O₉ groups"}, {"frequency_cm-1": 298, "symmetry": "A2", "area_percent_of_strongest": null, "kinetic_energy_and_motion": "O 98%; bends Ta₂O₉ groups"}, {"frequency_cm-1": 304, "symmetry": "A1", "area_percent_of_strongest": null, "kinetic_energy_and_motion": "O 78%, Ta 20%; bends Ta₂O₉ groups"}, {"frequency_cm-1": 305, "symmetry": "B2", "area_percent_of_strongest": null, "kinetic_energy_and_motion": "O 83%, Ta 16%; bends Ta₂O₉ groups"}, {"frequency_cm-1": 322, "symmetry": "B2", "area_percent_of_strongest": null, "kinetic_energy_and_motion": "O 94%; bends Ta₂O₉ groups"}, {"frequency_cm-1": 324, "symmetry": "A1", "area_percent_of_strongest": null, "kinetic_energy_and_motion": "O 98%; bends Ta₂O₉ groups"}, {"frequency_cm-1": 330, "symmetry": "B1", "area_percent_of_strongest": null, "kinetic_energy_and_motion": "O 86%; bends Ta₂O₉ groups"}, {"frequency_cm-1": 330, "symmetry": "A2", "area_percent_of_strongest": null, "kinetic_energy_and_motion": "O 86%; bends Ta₂O₉ groups"}, {"frequency_cm-1": 340, "symmetry": "A1", "area_percent_of_strongest": null, "kinetic_energy_and_motion": "O 94%; bends Ta₂O₉ groups"}, {"frequency_cm-1": 342, "symmetry": "B2", "area_percent_of_strongest": null, "kinetic_energy_and_motion": "O 94%; bends Ta₂O₉ groups"}, {"frequency_cm-1": 353, "symmetry": "A1", "area_percent_of_strongest": null, "kinetic_energy_and_motion": "O 96%"}, {"frequency_cm-1": 354, "symmetry": "B2", "area_percent_of_strongest": null, "kinetic_energy_and_motion": "O 92%"}, {"frequency_cm-1": 380, "symmetry": "B2", "area_percent_of_strongest": null, "kinetic_energy_and_motion": "O 94%; bends Ta₂O₉ groups"}, {"frequency_cm-1": 384, "symmetry": "A1", "area_percent_of_strongest": null, "kinetic_energy_and_motion": "O 93%; bends Ta₂O₉ groups"}, {"frequency_cm-1": 421, "symmetry": "B2", "area_percent_of_strongest": null, "kinetic_energy_and_motion": "O 95%"}, {"frequency_cm-1": 426, "symmetry": "B1", "area_percent_of_strongest": null, "kinetic_energy_and_motion": "O 100%; stretches Ta–O antisymmetrically"}, {"frequency_cm-1": 427, "symmetry": "A2", "area_percent_of_strongest": null, "kinetic_energy_and_motion": "O 100%; stretches Ta–O antisymmetrically"}, {"frequency_cm-1": 430, "symmetry": "A1", "area_percent_of_strongest": null, "kinetic_energy_and_motion": "O 99%; stretches Ta–O antisymmetrically"}, {"frequency_cm-1": 430, "symmetry": "B2", "area_percent_of_strongest": null, "kinetic_energy_and_motion": "O 98%"}, {"frequency_cm-1": 460, "symmetry": "A1", "area_percent_of_strongest": null, "kinetic_energy_and_motion": "O 99%; stretches Ta–O"}, {"frequency_cm-1": 461, "symmetry": "B2", "area_percent_of_strongest": null, "kinetic_energy_and_motion": "O 99%; stretches Ta–O"}, {"frequency_cm-1": 461, "symmetry": "B1", "area_percent_of_strongest": null, "kinetic_energy_and_motion": "O 99%; stretches Ta–O"}, {"frequency_cm-1": 461, "symmetry": "A2", "area_percent_of_strongest": null, "kinetic_energy_and_motion": "O 99%; stretches Ta–O"}, {"frequency_cm-1": 525, "symmetry": "A1", "area_percent_of_strongest": null, "kinetic_energy_and_motion": "O 93%; stretches Ta–O"}, {"frequency_cm-1": 579, "symmetry": "A1", "area_percent_of_strongest": null, "kinetic_energy_and_motion": "O 97%; stretches Ta–O symmetrically"}, {"frequency_cm-1": 580, "symmetry": "B2", "area_percent_of_strongest": null, "kinetic_energy_and_motion": "O 96%; stretches Ta–O"}, {"frequency_cm-1": 587, "symmetry": "B2", "area_percent_of_strongest": null, "kinetic_energy_and_motion": "O 94%; stretches Ta–O"}, {"frequency_cm-1": 603, "symmetry": "A1", "area_percent_of_strongest": null, "kinetic_energy_and_motion": "O 95%; stretches Ta–O"}, {"frequency_cm-1": 607, "symmetry": "A2", "area_percent_of_strongest": null, "kinetic_energy_and_motion": "O 95%; stretches Ta–O antisymmetrically"}, {"frequency_cm-1": 607, "symmetry": "B1", "area_percent_of_strongest": null, "kinetic_energy_and_motion": "O 96%; stretches Ta–O antisymmetrically"}, {"frequency_cm-1": 616, "symmetry": "B2", "area_percent_of_strongest": null, "kinetic_energy_and_motion": "O 93%; stretches Ta–O"}, {"frequency_cm-1": 622, "symmetry": "B1", "area_percent_of_strongest": null, "kinetic_energy_and_motion": "O 93%; stretches Ta–O antisymmetrically"}, {"frequency_cm-1": 622, "symmetry": "A2", "area_percent_of_strongest": null, "kinetic_energy_and_motion": "O 94%; stretches Ta–O antisymmetrically"}, {"frequency_cm-1": 637, "symmetry": "A1", "area_percent_of_strongest": null, "kinetic_energy_and_motion": "O 93%; stretches Ta–O antisymmetrically"}, {"frequency_cm-1": 640, "symmetry": "B2", "area_percent_of_strongest": null, "kinetic_energy_and_motion": "O 93%; stretches Ta–O antisymmetrically"}, {"frequency_cm-1": 766, "symmetry": "A1", "area_percent_of_strongest": null, "kinetic_energy_and_motion": "O 100%; stretches Ta–O symmetrically"}, {"frequency_cm-1": 787, "symmetry": "B2", "area_percent_of_strongest": null, "kinetic_energy_and_motion": "O 98%; stretches Ta–O symmetrically"}, {"frequency_cm-1": 798, "symmetry": "A1", "area_percent_of_strongest": null, "kinetic_energy_and_motion": "O 97%; stretches Ta–O symmetrically"}, {"frequency_cm-1": 802, "symmetry": "B2", "area_percent_of_strongest": null, "kinetic_energy_and_motion": "O 97%; stretches Ta–O symmetrically"}], "optical_modes_by_where_symmetry_allows_them": {"Raman": "20A2", "Raman and infrared": "30A1 + 19B1 + 30B2"}, "mean_electronic_permittivity": 3.94}, "structure": {"cell": {"a": 6.058, "b": 10.594, "c": 18.192}, "sites": [["Ba", "4a", 0, -0.0014, 0], ["Ba", "4a", 0, 0.0067, 0.2686], ["Ba", "4a", 0, 0.3138, 0.1122], ["Ba", "4a", 0, 0.3256, 0.8854], ["Ba", "4a", 0, 0.3442, 0.6567], ["Ta", "4a", 0, 0.3328, 0.4637], ["Ta", "4a", 0, 0.3434, 0.3033], ["O", "4a", 0, 0.0718, 0.1334], ["O", "4a", 0, 0.1941, 0.3734], ["O", "4a", 0, 0.475, 0.5259], ["O", "4a", 0, 0.4863, 0.7651], ["O", "8b", 0.2198, 0.4078, 0.3882], ["O", "8b", 0.2299, 0.2368, 0.5094], ["O", "8b", 0.2389, 0.2851, 0.2451]], "relaxed_in": "r²SCAN", "starting_structure": "a guess, made by putting other elements into another crystal's structure, and relaxing or resizing it with learned potentials"}, "ground_state": {"method": "r²SCAN", "program": "dft", "energy_above_hull_meV_per_atom": 5, "magnetic_order": "none"}, "notes_on_the_results": {"notes": ["Its lines under 50 cm⁻¹ aren't counted among the strongest, in the shares or in the efficiencies. They lie close to the laser's own line, and their areas go nearly as the inverse square of an unsure frequency. As calculated, and in percent of the strongest line above 50 cm⁻¹, those areas are 6 at 36, under 1 at 38, 2 at 43 and under 1 at 49 cm⁻¹.", "By the unsettled areas, the line of largest area above 50 cm⁻¹, at 798 cm⁻¹ and of symmetry A1, has an efficiency of 84.7 × 10⁻⁹ per cm and steradian, and 12% of the area of all the transverse lines above 50 cm⁻¹. Together, they have 680 × 10⁻⁹ per cm and steradian.", "No strongest line or area counts as a value, since the structure is unstable as calculated.", "In the vibration at 798 cm⁻¹, with the largest move of an atom taken as 0.1 Å, the first-order changes of length include +0.01 to +0.10 Å for Ta–O (1.88 to 2.20 Å long, and changing most at 1.88) and −0.10 to 0.00 Å for Ba–O (2.48 to 2.95 Å long, and changing most at 2.73).", "For the three strongest lines above 50 cm⁻¹ by the unsettled areas, the sites with at least 15% of the kinetic energy are: O6 (31%), O7 (29%) and O3 (22%) in the A1 line at 798 cm⁻¹; O1 (47%) and Ta2 (16%) in the A1 line at 243 cm⁻¹; Ba5 (27%) and Ba4 (22%) in the A1 line at 79 cm⁻¹. An element's sites are numbered in the structure's order.", "An imaginary frequency means that in r²SCAN the crystal would distort along that vibration. Moving the atoms along the vibration at 74i cm⁻¹ would lower the space group to P2_1."]}, "run_times": {"this_property": ["r²SCAN DFPT Γ-point phonons, permittivity and Born charges with their ground state (34 atoms, 24 k-points, further k-points of its own for the field's response): 2.8 min on 16 vCPUs (AMD EPYC).", "r²SCAN DFPT Raman tensors and χ⁽²⁾ with their ground state (34 atoms, 9 k-points, 32-point k-mesh for the density and further k-points of its own for the field's response): 3.8 min on 16 vCPUs (AMD EPYC).", "Together these used 1.8 vCPU-hours."]}}